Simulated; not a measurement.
{"property": "how strain changes a point defect's energies", "host": "wurtzite ZnO", "formula": "ZnO", "defect": "Cu on a site of Zn paired with F on a site of O", "symbol": "Cu_Zn–F_O", "method": "Plane-wave PAW DFT, in a supercell of 300 sites with one k-point at Γ, Gaussian smearing of 0.01 eV and no symmetry, at 0 K and without vibrations, dispersion or spin–orbit coupling. Each charge starts from its own lowest site, structure and spin, which a search of many sites, rebonded shapes and random moves had found in r²SCAN and HSE06, without strain and with an older build. HSE06 relaxed the atoms to 0.005 eV/Å without strain, and to 0.01 at each strain of the series. DD-r²SCAN, r²SCAN and HSEsol each moved the atoms again, without strain. Each method has its own lattice and elastic constants, and its cutoff's middle is 510 eV in HSE06, 570 eV in DD-r²SCAN, 570 eV in r²SCAN and 570 eV in HSEsol. DD-r²SCAN is a dielectric-dependent global hybrid on r²SCAN, whose 23.1% of exact exchange is the inverse of r²SCAN's optical permittivity. Each relaxed cell was searched for lower electronic states, with an open shell's net spin held. A strained one starts from the unstrained structure and magnetic order, so another form may come lower under strain. Dipoles come from the stress less the perfect supercell's, averaged over the defect's own symmetry. Charged formation energies have Kumagai and Oba's correction, with r²SCAN's static permittivity and its slope in the strain. Their dipoles take the band edge's own slope, in place of the program's estimated offset.", "known_error": "Against measurements, and as a share of their mean size, HSE06 missed the volumes of 12 dopants in Si, Ge, GaAs and diamond by 20% on average, the pressure shifts of 16 levels in Si, Ge, GaAs and InP by 19%, and the traceless dipoles of 6 defects in Si and diamond by 26%, with every clear sign right. Most of those levels' shifts are largely the band's own. No other host was checked, and so no oxide or nitride.", "definitions": "Strain and stress are positive in tension. The conventional cell's a lies along x and its b in the plane of x and y, and tensors are listed as xx, yy, zz, yz, xz and xy. The elastic dipole is minus the formation energy's slope in the strain, with the atoms' chemical potentials fixed. The relaxation volume is that energy's slope in the pressure, where 1 Å³ is 6.24 meV/GPa. It's the crystal's change of volume at a fixed number of sites. An atom's listed neighbours are only its nearest, and may leave out bonds that are over about a tenth longer. A charged defect's values depend on where its electrons go, and have the Fermi level tied to the valence band's top unless they name the conduction band. Where a strain splits either edge, dipoles and slopes take its mean, while the series takes the highest valence state and the lowest conduction one. Under biaxial strain the crystal is a film on the named plane with a free face, and under uniaxial stress a bar along the named direction with free sides, both by linear elasticity. Slopes are for the printed orientation under each equivalent plane or direction. The series takes at each sign the one that lowers the energy most, as if the defect could turn. Each charge is oriented and turned by itself, so the difference of two charges' printed slopes needn't be a level's. The values hold only for the printed form and its copies under the host's symmetry. Any form on an unlike site or along an unlike bond (basal instead of along c, or the reverse) wasn't strained, though it can lie close in energy and have slopes of the other sign.", "notes": ["r²SCAN has no value for the charge 0, since its spin was shared out differently.", "At a biaxial strain of -2% in HSE06, the charge 0 may have changed its form, as an atom moved 0.50 Å and its energy is 33 meV lower than the stresses account for."], "host_crystal": {"space_group": "P6_3mc", "a_b_c_Å": {"HSE06": [3.249, 3.249, 5.221], "DD-r²SCAN": [3.226, 3.226, 5.176], "r²SCAN": [3.236, 3.236, 5.211], "HSEsol": [3.215, 3.215, 5.167]}, "volume_per_atom_Å3": {"HSE06": 11.94, "DD-r²SCAN": 11.66, "r²SCAN": 11.81, "HSEsol": 11.57}, "bulk_modulus_GPa": {"HSE06": 145, "DD-r²SCAN": 158, "r²SCAN": 150, "HSEsol": 158}, "elastic_constants_in_HSE06_GPa": {"C11": 213, "C12": 121, "C13": 105, "C33": 219, "C44": 43, "C66": 46}, "band_gap_eV": {"HSE06": 2.52, "DD-r²SCAN": 3.41, "r²SCAN": 1.26, "HSEsol": 2.48}, "gap_under_pressure_meV_per_GPa": {"HSE06": 16.1, "DD-r²SCAN": 15.4, "r²SCAN": 10.3, "HSEsol": 14.6}, "dipole_to_add_per_unit_charge_for_the_conduction_band_in_HSE06_eV": [1.6, 1.6, 3.6, 0.0, 0.0, 0.0]}, "states": [{"charge": 1, "net_spin_μB": 1, "structure_in_HSE06": {"point_group_within_0.04_Å": "m", "in_words": "One Cu has 3 O at 1.88 to 1.90 Å, and lies 0.41 Å from a site of Zn, which in the perfect crystal has 4 neighbours at a mean 1.98 Å. One F has 3 Zn at 2.11 to 2.13 Å and 1 Cu at 2.52 Å, and lies on a site of O, which in the perfect crystal has 4 neighbours at a mean 1.98 Å. The largest moments, in μB, are 0.75 on Cu.", "nearest_atoms_Å": ["Cu -1.05 0.60 0.36", "F 1.05 -0.60 -0.35", "O -0.66 2.33 -0.27", "O -2.35 -0.59 -0.27", "O -0.73 0.42 2.22", "Zn 0.94 -2.59 0.36", "Zn 2.71 0.48 0.36", "Zn 0.95 -0.55 -2.48"]}, "Bader_charges_and_volumes_in_HSE06": "Cu +1.20 e and 11.4 Å³; F -0.82 e and 13.6 Å³; the perfect host's O -1.31 e and 13.4 Å³; the perfect host's Zn +1.31 e and 10.4 Å³", "elastic_dipole_eV": {"HSE06": [6.3, 7.0, 2.5, 0.4, -0.8, 0.6], "DD-r²SCAN": [6.2, 7.0, 2.6, 0.4, -0.6, 0.7], "r²SCAN": [6.4, 7.1, 2.7, 0.5, -0.8, 0.6], "HSEsol": [6.3, 7.1, 2.4, 0.4, -0.8, 0.7]}, "relaxation_volume_Å3": {"HSE06": 5.8, "DD-r²SCAN": 5.3, "r²SCAN": 5.7, "HSEsol": 5.3}, "relaxation_volume_with_the_Fermi_level_at_the_conduction_band_Å3": {"HSE06": 8.4, "DD-r²SCAN": 7.7, "r²SCAN": 7.4, "HSEsol": 7.6}, "slopes_of_the_formation_energy": {"meV_per_%_of_biaxial_strain": {"(0 0 1)": {"HSE06": -109, "DD-r²SCAN": -105, "r²SCAN": -107, "HSEsol": -110}}, "meV_per_%_of_strain_under_uniaxial_stress": {"[1 0 0], [0 1 0]": {"HSE06": -26, "DD-r²SCAN": -23, "r²SCAN": -23, "HSEsol": -24}, "[1 1 0]": {"HSE06": -41, "DD-r²SCAN": -41, "r²SCAN": -39, "HSEsol": -42}}}}, {"charge": 0, "net_spin_μB": 0, "structure_in_HSE06": {"point_group_within_0.1_Å": "m", "in_words": "One Cu has 2 O at 1.90 Å and 1 O at 2.27 Å, and lies 0.62 Å from a site of Zn, which in the perfect crystal has 4 neighbours at a mean 1.98 Å. One F has 3 Zn at 2.06 to 2.09 Å, and lies 0.27 Å from a site of O, which in the perfect crystal has 4 neighbours at a mean 1.98 Å.", "nearest_atoms_Å": ["Cu -1.18 0.68 0.27", "F 1.18 -0.68 -0.27", "O -0.63 2.43 -0.20", "O -2.42 -0.67 -0.20", "Zn 0.96 -2.59 0.50", "Zn 2.72 0.46 0.50", "Zn 0.95 -0.55 -2.35", "O -0.68 0.39 2.47"]}, "Bader_charges_and_volumes_in_HSE06": "Cu +0.67 e and 13.9 Å³; F -0.81 e and 13.7 Å³", "elastic_dipole_eV": {"HSE06": [6.0, 6.1, 3.9, 0.3, -0.5, 0.1], "DD-r²SCAN": [5.8, 6.0, 3.7, 0.2, -0.4, 0.2], "HSEsol": [5.8, 5.9, 3.6, 0.3, -0.5, 0.1]}, "relaxation_volume_Å3": {"HSE06": 5.9, "DD-r²SCAN": 5.2, "HSEsol": 5.1}, "slopes_of_the_formation_energy": {"meV_per_%_of_biaxial_strain": {"(0 0 1)": {"HSE06": -84, "DD-r²SCAN": -80, "HSEsol": -81}}, "meV_per_%_of_strain_under_uniaxial_stress": {"[1 0 0], [0 1 0]": {"HSE06": -23, "DD-r²SCAN": -20, "HSEsol": -21}, "[1 1 0]": {"HSE06": -25, "DD-r²SCAN": -25, "HSEsol": -24}}}}], "levels": [{"transition": "(+1/0)", "above_the_valence_band_eV": {"HSE06": 2.13, "DD-r²SCAN": 2.74, "HSEsol": 2.04}, "growth_of_its_distance_from_the_valence_band_meV_per_GPa": {"HSE06": 1, "DD-r²SCAN": -1, "HSEsol": -1}, "growth_of_its_distance_from_the_conduction_band_meV_per_GPa": {"HSE06": 15, "DD-r²SCAN": 16, "HSEsol": 16}}], "agreement_of_the_methods": "Each of the defect's volumes and slopes has 3 to 4 methods. Of the 10 that aren't close to zero, they agree on every sign, and their range is a median 7% of the largest size.", "series_in_HSE06": {"hydrostatic_pressure": {"volume_change_%": [-1.5, 0.0, 1.5], "pressure_GPa": [2.25, 0.0, -2.1], "band_gap_eV": [2.559, 2.524, 2.489], "charge_+1": {"change_in_formation_energy_meV": [77, 0, -78], "the_same_at_the_conduction_band_meV": [112, 0, -113], "mean_distance_from_Cu_to_its_3_nearest_O_Å": [1.879, 1.885, 1.891], "mean_distance_from_F_to_its_3_nearest_Zn_Å": [2.108, 2.119, 2.13]}, "charge_0": {"change_in_formation_energy_meV": [78, 0, -82], "mean_distance_from_Cu_to_its_2_nearest_O_Å": [1.897, 1.897, 1.893], "mean_distance_from_F_to_its_3_nearest_Zn_Å": [2.063, 2.074, 2.085]}, "(+1/0)_above_the_valence_band_eV": [2.129, 2.128, 2.125]}, "biaxial_strain_on_(0 0 1)": {"strain_%": [-2.0, -1.0, 0.0, 1.0, 2.0], "stress_GPa": [-4.88, -2.39, 0.0, 2.27, 4.43], "volume_change_per_unit_strain": 1.04, "band_gap_eV": [2.508, 2.519, 2.524, 2.523, 2.516], "rise_of_the_valence_top_beyond_its_mean_slope_meV": [2, 1, 0, 1, 3], "charge_+1": {"change_in_formation_energy_meV": [205, 106, 0, -113, -232], "the_same_at_the_conduction_band_meV": [189, 101, 0, -114, -240], "mean_distance_from_Cu_to_its_3_nearest_O_Å": [1.88, 1.882, 1.885, 1.888, 1.891], "mean_distance_from_F_to_its_3_nearest_Zn_Å": [2.113, 2.116, 2.119, 2.122, 2.126]}, "charge_0": {"change_in_formation_energy_meV": [91, 79, 0, -88, -182], "mean_distance_from_Cu_to_its_2_nearest_O_Å": [2.019, 1.913, 1.897, 1.896, 1.896], "mean_distance_from_F_to_its_3_nearest_Zn_Å": [2.062, 2.069, 2.074, 2.08, 2.086]}, "(+1/0)_above_the_valence_band_eV": [2.015, 2.101, 2.128, 2.154, 2.179]}, "uniaxial_stress_along_[1 0 0]_unless_another_is_named": {"strain_%": [-1.0, 0.0, 1.0], "stress_GPa": [-1.33, 0.0, 1.3], "volume_change_per_unit_strain": 0.29, "band_gap_eV": [2.506, 2.524, 2.507], "rise_of_the_valence_top_beyond_its_mean_slope_meV": [17, 0, 16], "charge_+1": {"direction": ["[1 0 0]", null, "[1 1 0]"], "change_in_formation_energy_meV": [42, 0, -25], "the_same_at_the_conduction_band_meV": [23, 0, -42], "mean_distance_from_Cu_to_its_3_nearest_O_Å": [1.885, 1.885, 1.887], "mean_distance_from_F_to_its_3_nearest_Zn_Å": [2.12, 2.119, 2.124]}, "charge_0": {"direction": ["[1 0 0]", null, "[1 1 0]"], "change_in_formation_energy_meV": [21, 0, -25], "mean_distance_from_Cu_to_its_2_nearest_O_Å": [1.9, 1.897, 1.898], "mean_distance_from_F_to_its_3_nearest_Zn_Å": [2.074, 2.074, 2.078]}, "(+1/0)_above_the_valence_band_eV": [2.108, 2.128, 2.128]}}, "run_times": ["HSE06 relaxation and search for lower states of the perfect supercell, in the DFT code (300 atoms): 42 s on one H200.", "HSE06 relaxation and search for lower states, in the DFT code, 3 runs (300 atoms): 57 to 70 s each on one H200.", "HSE06 relaxations and searches for lower states under strain of the perfect supercell, in the DFT code, 4 runs (300 atoms): 83 to 149 s each on one H200.", "HSE06 relaxations and searches for lower states under strain, in the DFT code, 2 runs (300 atoms): 438 to 460 s each on one H200.", "DD-r²SCAN relaxation and search for lower states of the perfect supercell, in the DFT code (300 atoms): 66 s on one H200.", "DD-r²SCAN relaxation and search for lower states, in the DFT code, 2 runs (300 atoms): 84 to 102 s each on one H200.", "r²SCAN relaxation and search for lower states of the perfect supercell, in the DFT code (300 atoms): 86 s on 32 vCPUs (AMD EPYC).", "r²SCAN relaxation and search for lower states, in the DFT code, 2 runs (300 atoms): 339 to 432 s each on 32 vCPUs (Intel Xeon).", "HSEsol relaxation and search for lower states of the perfect supercell, in the DFT code (300 atoms): 69 s on one H100.", "HSEsol relaxation and search for lower states, in the DFT code, 2 runs (300 atoms): 84 to 94 s each on one H200."]}